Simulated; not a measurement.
{"material": "Im-3m Fe(110) on C2/c LuNbO₄(22-1)", "family": "metals on semiconductors and insulators", "design": {"substrate": "LuNbO4", "film": "Fe", "fit": 1}, "method": "One abrupt interface between two stoichiometric slabs in vacuum, at 0 K, with the film strained to the substrate. Indices are on the axes of each space group's standard setting. Each crystal was relaxed beforehand in r²SCAN+rVV10 in VASP. The learned potential PET-MAD ranked its faces and endings, and with D3 chose the arrangement, and but for magnetic metals and some other magnets set the film's thinning and inner displacements and each slab's far face, which DFT holds as they are. r²SCAN+rVV10 in our DFT code (PAW, 480 eV, dipole correction) relaxed up to 6 Å on each side of the interface, and the same atoms of each slab alone, for up to three pairs of endings. The values are those of the pair with the highest work of separation less the cost of its two cuts, which is the potential's less what the bare slabs gain in DFT. Band edges are those of the unstrained bulk crystals in HSE06, plus any spin–orbit shift from r²SCAN in VASP, lined up by the atoms' potentials in each slab's middle, and followed to the interface along any field there.", "check_against_measurements": {"summary": "The barriers were compared with published measurements on 249 pairs, whatever face was measured and with a pair's two barriers related by its measured gap, and were 0.45 eV off for electrons and 0.53 for holes (root mean square), with the largest misses on wide gaps. Their differences between two substrates under one metal beat predicting none, though for electrons only narrowly without the gaps of over 5 eV, but those between two metals on one substrate didn't: they were 0.44 eV off against 0.38, though 70% of those measured at 0.2 eV or more had the right sign. The works were compared with those of 62 pairs, mostly from liquid drops on ceramics or glass and then raised by 28% (the median by which the solid metals' calculated surface energies exceed their liquids' measured surface tensions), and were 0.76 J/m² too high on average, most of all on nitrides, SiC and diamond, and their differences were worse than predicting none (1.04 against 0.54 J/m²). The dipole is unchecked. Where two metals' barriers were calculated to differ by 0.65 eV or more, the measured difference was typically a third of that, so a ranking of metals is the calculation's, and may not hold in real contacts. The 25 electron barriers that were calculated at 0.6 eV or less, with 1.5 eV or more for holes, were 0.5 eV too low on average. About a fifth of the library was added after this comparison: most of its magnets, ordered alloys and semimetals, every crystal of over 24 atoms, and those with Pr, Nd or a noble gas. Eleven electron barriers with those metals, seven of them Cr's, were then 0.77 eV off, or 0.43 without Cr on BN, which was 2.2 eV too low. Three more were stopped unfinished.", "properties": {"electron barrier": {"bar": "missed, with an error in a change of substrate of 0.63 eV, against a bar of 0.40 and 1.31 for predicting no change", "least_change_taken_as_resolved": "0.65 eV"}, "hole barrier": {"bar": "missed, with an error in a change of substrate of 0.80 eV, against a bar of 0.40 and 1.71 for predicting no change", "least_change_taken_as_resolved": "0.8 eV"}}, "failed": {"a barrier's change between two metals on one substrate": "an error of 0.44 eV, against a bar of 0.40 and 0.38 for predicting no change", "work of separation": "an error in a change of 1.04 J/m², against a bar of 0.45 and 0.54 for predicting no change"}}, "known_limit": "Against measurements of liquid metals on crystals with a gap, this method's works of separation did worse than predicting no change. They are those of ideal, clean faces, and can be many times the measured ones, above all on diamond, SiC and nitrides. Where our DFT code holds a lanthanide's 4f shell in the core, it uses pslibrary's PAW files with an added f projector. That projector was set by agreement with VASP, so a repeat in VASP isn't wholly independent.", "warnings": ["The 4f electrons of Lu are held in the core, as for a trivalent atom, by pslibrary's PAW files with an added f projector that was set by agreement with VASP.", "Nothing tests how far the two crystals would react in time, or whether this interface could be grown. Other faces, endings or oxygen contents can give very different values."], "caution": "Some of these results are doubtful; see the notes after them.", "substrate": {"formula": "LuNbO4", "space_group": "C2/c", "lattice_lengths_A": [6.954, 10.71, 5.019], "face": "(22-1)", "cells_in_the_ending": 1, "outer_planes_before_relaxing": "O, O₃ at 1.1 Å, Lu₂Nb₂ at 1.7 Å, O₃ at 2.3 Å", "on_the_relaxed_bare_face": "each element's outermost atom lies at a depth of 0.0 Å for O, 1.7 Å for Nb and 1.9 Å for Lu", "hse06_gap_eV": 5.2, "r2scan_rvv10_gap_without_spin_orbit_coupling_eV": 4.1, "spin_orbit_coupling_included": true, "bare_ionisation_energy_eV": 8.29, "bare_electron_affinity_eV": 3.09}, "film": {"formula": "Fe", "space_group": "Im-3m", "lattice_lengths_A": [2.855, 2.855, 2.855], "face": "(110)", "cells_in_the_ending": 1, "outer_planes_before_relaxing": "Fe, Fe at 2.0 Å", "note": "The lattice lengths are the unstrained crystal's, and the bare levels the strained film's.", "bare_work_function_eV": 4.89}, "fit": "8 cells of Fe(110) on 1 of LuNbO₄(22-1), with [3-31] along [1-10], in 47.5 Å² and 132 atoms; the film is strained by +3.4% and −0.4% in the plane and −1.6% along its normal", "values": {"electron_barrier_eV": 1.54, "hole_barrier_eV": 3.66, "work_of_separation_J_per_m2": 1.63, "shortest_distance_across_A": 1.98, "interface_dipole_eV": 0.26}, "standard_errors": {}, "definitions": {"electron_barrier_eV": "The substrate's conduction edge less the Fermi level.", "hole_barrier_eV": "The Fermi level less the substrate's valence edge.", "work_of_separation_J_per_m2": "The energy to part the interface into two relaxed slabs, with the film still strained.", "shortest_distance_across_A": "The shortest distance between an atom of the substrate and one of the film.", "interface_dipole_eV": "How far joining raises the film's levels against the substrate's, from where a common vacuum level puts them."}, "search": ["the learned potential PET-MAD, with D3's dispersion, relaxed 32 placings, and has a work of separation of 2.50 J/m² for this one", "LuNbO₄ ends, before relaxing and in one cell of its face, in O, O₃ at 1.1 Å, Lu₂Nb₂ at 1.7 Å, O₃ at 2.3 Å", "the potential has no spin, and was given Cr in place of Fe", "in the search, ferromagnetic Fe kept its bulk's structure throughout"], "other_endings": [], "bonding": "shortest distance across 1.98 Å (Fe–O, the film's atom first); contacts within 1.17 times their covalent radii and 0.7 Å of both atoms' shortest: Fe–O 14.7 per nm² at 1.98–2.27 Å, Fe–Nb 4.2 per nm² at 2.67–2.70 Å, Fe–Lu 2.1 per nm² at 2.97 Å", "structure": {"cell_A": [[6.385, 0.0, 0.0], [-0.114, 7.436, 0.0], [0.0, 0.0, 46.08]], "symbols": "O O O O Nb Lu Lu Nb O O O O O O O O Nb Lu Lu Nb O O O O O O O O Nb Lu Lu Nb O O O O O O O O Nb Lu Lu Nb O O O O O O O O Nb Lu Lu Nb O O O O O O O O Nb Lu Lu Nb O O O O O O O O Nb Lu Lu Nb O O O O Fe Fe Fe Fe Fe Fe Fe Fe Fe Fe Fe Fe Fe Fe Fe Fe Fe Fe Fe Fe Fe Fe Fe Fe Fe Fe Fe Fe Fe Fe Fe Fe Fe Fe Fe Fe Fe Fe Fe Fe Fe Fe Fe Fe Fe Fe Fe Fe", "substrate_atoms": 84, "positions_from_the_learned_potential_A": [[4.04, 3.95, 7.12], [2.68, 6.44, 8.17], [0.33, 4.42, 8.21], [0.21, 0.34, 8.35], [0.98, 6.11, 8.79], [4.4, 0.35, 9.01], [0.99, 2.43, 9.03], [4.39, 4.17, 8.79], [5.17, 2.45, 9.31], [5.03, 5.9, 9.56], [2.69, 3.79, 9.58], [2.45, 0.92, 10.01], [1.12, 5.86, 10.65], [0.73, 2.74, 11.12], [4.83, 0.65, 11.16], [4.63, 4.1, 11.5], [5.39, 2.41, 11.76], [2.36, 4.28, 11.77], [5.58, 6.09, 11.84], [2.54, 0.53, 11.86], [3.24, 6.29, 12.27], [3.16, 2.24, 12.46], [0.83, 0.28, 12.52], [0.47, 4.61, 13.01], [5.58, 2.14, 13.58], [5.22, 6.49, 14.04], [2.9, 4.46, 14.09], [2.81, 0.47, 14.32], [3.5, 6.19, 14.66], [0.5, 0.62, 14.73], [3.72, 2.48, 14.77], [0.6, 4.34, 14.84], [1.41, 2.63, 15.18], [1.2, 6.07, 15.41], [5.27, 4.04, 15.47], [5.02, 0.96, 15.92], [3.63, 5.92, 16.5], [3.38, 2.84, 16.95], [1.06, 0.81, 17.01], [0.86, 4.25, 17.24], [1.66, 2.54, 17.58], [4.93, 4.41, 17.65], [1.77, 6.27, 17.69], [5.15, 0.69, 17.76], [5.84, 6.42, 18.1], [5.75, 2.42, 18.33], [3.43, 0.39, 18.38], [3.07, 4.75, 18.84], [1.8, 2.27, 19.41], [1.43, 6.63, 19.87], [5.49, 4.6, 19.92], [5.41, 0.61, 20.15], [6.1, 6.33, 20.5], [3.09, 0.76, 20.56], [6.32, 2.62, 20.6], [3.2, 4.48, 20.67], [4.0, 2.77, 21.01], [3.8, 6.21, 21.24], [1.48, 4.18, 21.3], [1.23, 1.1, 21.75], [6.21, 6.03, 22.33], [5.95, 3.01, 22.82], [3.63, 0.96, 22.87], [3.47, 4.38, 23.09], [4.25, 2.68, 23.42], [1.12, 4.58, 23.49], [4.37, 6.37, 23.55], [1.41, 0.8, 23.58], [2.08, 6.54, 23.86], [1.96, 2.59, 24.15], [6.03, 0.52, 24.14], [5.69, 4.95, 24.82], [4.39, 2.38, 25.29], [4.08, 6.75, 25.8], [1.75, 4.81, 25.94], [1.61, 0.75, 25.85], [2.37, 6.57, 26.58], [5.74, 0.92, 26.26], [2.48, 2.7, 26.35], [6.05, 4.65, 26.67], [0.28, 2.86, 26.94], [0.25, 6.52, 27.36], [4.16, 3.72, 27.67], [3.37, 0.89, 27.74], [-0.02, 1.57, 38.96], [5.98, 0.17, 36.98], [-0.02, 1.57, 34.99], [5.98, 0.17, 33.0], [-0.02, 1.57, 31.02], [5.98, 0.17, 29.03], [2.36, 2.5, 38.96], [1.98, 1.1, 36.98], [2.36, 2.5, 34.99], [1.98, 1.1, 33.0], [2.36, 2.5, 31.02], [1.98, 1.1, 29.03], [4.74, 3.43, 38.96], [4.36, 2.03, 36.98], [4.74, 3.43, 34.99], [4.36, 2.03, 33.0], [4.74, 3.43, 31.02], [4.36, 2.03, 29.03], [0.73, 4.36, 38.96], [0.35, 2.96, 36.98], [0.73, 4.36, 34.99], [0.35, 2.96, 33.0], [0.73, 4.36, 31.02], [0.35, 2.96, 29.03], [3.11, 5.28, 38.96], [2.73, 3.89, 36.98], [3.11, 5.28, 34.99], [2.73, 3.89, 33.0], [3.11, 5.28, 31.02], [2.73, 3.89, 29.03], [5.49, 6.21, 38.96], [5.12, 4.82, 36.98], [5.49, 6.21, 34.99], [5.12, 4.82, 33.0], [5.49, 6.21, 31.02], [5.12, 4.82, 29.03], [1.49, 7.14, 38.96], [1.11, 5.75, 36.98], [1.49, 7.14, 34.99], [1.11, 5.75, 33.0], [1.49, 7.14, 31.02], [1.11, 5.75, 29.03], [3.98, 0.64, 38.96], [3.49, 6.68, 36.98], [3.98, 0.64, 34.99], [3.49, 6.68, 33.0], [3.98, 0.64, 31.02], [3.49, 6.68, 29.03]], "relaxed_positions_A": [[4.04, 3.95, 7.12], [2.68, 6.44, 8.17], [0.33, 4.42, 8.21], [0.21, 0.34, 8.35], [0.98, 6.11, 8.79], [4.4, 0.35, 9.01], [0.99, 2.43, 9.03], [4.39, 4.17, 8.79], [5.17, 2.45, 9.31], [5.03, 5.9, 9.56], [2.69, 3.79, 9.58], [2.45, 0.92, 10.01], [1.12, 5.86, 10.65], [0.73, 2.74, 11.12], [4.83, 0.65, 11.16], [4.63, 4.1, 11.5], [5.39, 2.41, 11.76], [2.36, 4.28, 11.77], [5.58, 6.09, 11.84], [2.54, 0.53, 11.86], [3.24, 6.29, 12.27], [3.16, 2.24, 12.46], [0.83, 0.28, 12.52], [0.47, 4.61, 13.01], [5.58, 2.14, 13.58], [5.22, 6.49, 14.04], [2.9, 4.46, 14.09], [2.81, 0.47, 14.32], [3.5, 6.19, 14.66], [0.5, 0.62, 14.73], [3.72, 2.48, 14.77], [0.6, 4.34, 14.84], [1.41, 2.63, 15.18], [1.2, 6.07, 15.41], [5.27, 4.04, 15.47], [5.02, 0.96, 15.92], [3.63, 5.92, 16.5], [3.38, 2.84, 16.95], [1.06, 0.81, 17.01], [0.86, 4.25, 17.24], [1.66, 2.54, 17.58], [4.93, 4.41, 17.65], [1.77, 6.27, 17.69], [5.15, 0.69, 17.76], [5.84, 6.42, 18.1], [5.75, 2.42, 18.33], [3.43, 0.39, 18.38], [3.07, 4.75, 18.84], [1.8, 2.27, 19.41], [1.43, 6.63, 19.87], [5.49, 4.6, 19.92], [5.41, 0.61, 20.15], [6.1, 6.33, 20.5], [3.09, 0.76, 20.56], [6.32, 2.62, 20.6], [3.2, 4.48, 20.67], [4.0, 2.77, 21.01], [3.8, 6.21, 21.24], [1.48, 4.18, 21.3], [1.23, 1.1, 21.75], [6.22, 6.03, 22.32], [5.98, 3.01, 22.79], [3.66, 0.95, 22.83], [3.47, 4.38, 23.08], [4.27, 2.67, 23.4], [1.15, 4.56, 23.48], [4.36, 6.37, 23.53], [1.39, 0.8, 23.58], [2.08, 6.54, 23.8], [1.97, 2.57, 24.15], [6.01, 0.52, 24.16], [5.74, 4.94, 24.74], [4.39, 2.37, 25.25], [4.05, 6.69, 25.72], [1.8, 4.81, 25.91], [1.61, 0.73, 25.87], [2.36, 6.57, 26.56], [5.68, 0.85, 26.25], [2.52, 2.71, 26.34], [5.94, 4.59, 26.59], [0.27, 2.81, 26.82], [0.15, 6.44, 27.2], [4.23, 4.02, 27.39], [3.57, 0.93, 27.61], [-0.03, 1.57, 38.99], [5.98, 0.18, 37.0], [-0.03, 1.57, 35.02], [5.98, 0.18, 33.02], [-0.02, 1.59, 31.0], [5.99, 0.13, 29.12], [2.35, 2.5, 38.99], [1.97, 1.11, 37.0], [2.35, 2.5, 35.02], [1.97, 1.11, 33.02], [2.34, 2.51, 31.02], [1.98, 1.14, 29.05], [4.73, 3.43, 38.99], [4.35, 2.04, 37.0], [4.73, 3.43, 35.02], [4.35, 2.04, 33.03], [4.73, 3.42, 31.03], [4.33, 2.02, 29.07], [0.73, 4.36, 38.99], [0.35, 2.96, 37.0], [0.73, 4.36, 35.02], [0.35, 2.97, 33.02], [0.71, 4.36, 31.0], [0.38, 2.97, 28.89], [3.11, 5.29, 38.99], [2.73, 3.89, 37.0], [3.11, 5.29, 35.02], [2.72, 3.89, 33.02], [3.08, 5.3, 31.03], [2.71, 3.96, 29.07], [5.49, 6.22, 38.99], [5.11, 4.82, 37.0], [5.49, 6.22, 35.02], [5.11, 4.82, 33.03], [5.47, 6.22, 31.04], [4.99, 4.82, 29.11], [1.48, 7.15, 38.99], [1.1, 5.75, 37.0], [1.48, 7.15, 35.02], [1.1, 5.75, 33.02], [1.47, 7.15, 31.03], [1.04, 5.74, 28.99], [3.98, 0.64, 38.99], [3.48, 6.68, 37.0], [3.98, 0.64, 35.02], [3.48, 6.68, 33.03], [3.97, 0.66, 31.04], [3.39, 6.72, 29.02]], "largest_force_eV_per_A": 0.255}, "notes_on_the_results": {"warnings": ["The joined cell has rearranged, moving an atom of O in LuNbO₄ by 2.5 Å, and another search could end elsewhere.", "Relaxation hadn't settled in the joined cell (0.26 eV/Å)."]}, "run_times": ["structure search with the learned potential PET-MAD and D3 (132 atoms): 245 s on 16 vCPUs (AMD EPYC).", "r²SCAN+rVV10 potentials and edges of a bulk crystal in our DFT code (12 atoms): 8 s on 16 vCPUs (AMD EPYC).", "HSE06 band edges of a bulk crystal in our DFT code (12 atoms): 42 s on 16 vCPUs (AMD EPYC).", "r²SCAN+rVV10 relaxation of a slab in our DFT code, 4 runs (84 to 132 atoms): 184 to 4,584 s each on 16 vCPUs (AMD EPYC).", "r²SCAN+rVV10 single point of a slab in our DFT code (132 atoms): 1,567 s on 60 vCPUs (AMD EPYC).", "r²SCAN+rVV10 single point of a slab in our DFT code (84 atoms): 146 s on 16 vCPUs (AMD EPYC).", "r²SCAN+rVV10 relaxation of a slab in our DFT code (48 atoms): 35 s on 16 vCPUs (AMD EPYC).", "r²SCAN+rVV10 single point of a slab in our DFT code (48 atoms): 67 s on 16 vCPUs (AMD EPYC)."]}